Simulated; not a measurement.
{"material": "P4₂/mnm TaO₂(100) on Fm-3m Mg₂Sn(111)", "family": "metals on semiconductors and insulators", "design": {"substrate": "Mg2Sn", "film": "TaO2", "fit": 1}, "method": "One abrupt interface between two stoichiometric slabs in vacuum, at 0 K, with the film strained to the substrate. Indices are on the axes of each space group's standard setting. Each crystal was relaxed beforehand in r²SCAN+rVV10 in VASP. The learned potential PET-MAD ranked its faces and endings, and with D3 chose the arrangement, and but for magnetic metals and some other magnets set the film's thinning and inner displacements and each slab's far face, which DFT holds as they are. r²SCAN+rVV10 in our DFT code (PAW, 480 eV, dipole correction) relaxed up to 6 Å on each side of the interface, and the same atoms of each slab alone, for up to three pairs of endings. The values are those of the pair with the highest work of separation less the cost of its two cuts, which is the potential's less what the bare slabs gain in DFT. Band edges are those of the unstrained bulk crystals in HSE06, plus any spin–orbit shift from r²SCAN in VASP, lined up by the atoms' potentials in each slab's middle, and followed to the interface along any field there.", "check_against_measurements": {"summary": "The barriers were compared with published measurements on 249 pairs, whatever face was measured and with a pair's two barriers related by its measured gap, and were 0.45 eV off for electrons and 0.53 for holes (root mean square), with the largest misses on wide gaps. Their differences between two substrates under one metal beat predicting none, though for electrons only narrowly without the gaps of over 5 eV, but those between two metals on one substrate didn't: they were 0.44 eV off against 0.38, though 70% of those measured at 0.2 eV or more had the right sign. The works were compared with those of 62 pairs, mostly from liquid drops on ceramics or glass and then raised by 28% (the median by which the solid metals' calculated surface energies exceed their liquids' measured surface tensions), and were 0.76 J/m² too high on average, most of all on nitrides, SiC and diamond, and their differences were worse than predicting none (1.04 against 0.54 J/m²). The dipole is unchecked. Where two metals' barriers were calculated to differ by 0.65 eV or more, the measured difference was typically a third of that, so a ranking of metals is the calculation's, and may not hold in real contacts. The 25 electron barriers that were calculated at 0.6 eV or less, with 1.5 eV or more for holes, were 0.5 eV too low on average. About a fifth of the library was added after this comparison: most of its magnets, ordered alloys and semimetals, every crystal of over 24 atoms, and those with Pr, Nd or a noble gas. Eleven electron barriers with those metals, seven of them Cr's, were then 0.77 eV off, or 0.43 without Cr on BN, which was 2.2 eV too low. Three more were stopped unfinished.", "properties": {"electron barrier": {"bar": "missed, with an error in a change of substrate of 0.63 eV, against a bar of 0.40 and 1.31 for predicting no change", "least_change_taken_as_resolved": "0.65 eV"}, "hole barrier": {"bar": "missed, with an error in a change of substrate of 0.80 eV, against a bar of 0.40 and 1.71 for predicting no change", "least_change_taken_as_resolved": "0.8 eV"}}, "failed": {"a barrier's change between two metals on one substrate": "an error of 0.44 eV, against a bar of 0.40 and 0.38 for predicting no change", "work of separation": "an error in a change of 1.04 J/m², against a bar of 0.45 and 0.54 for predicting no change"}}, "known_limit": "Against measurements of liquid metals on crystals with a gap, this method's works of separation did worse than predicting no change. They are those of ideal, clean faces, and can be many times the measured ones, above all on diamond, SiC and nitrides. Our DFT code often warns that a k-mesh, which is shifted off Γ, lacks the crystal's symmetry. For 107 bulk crystals with that warning, the HSE06 gaps were within 0.1 eV of VASP's. Its effect on the slabs is untested.", "warnings": ["Nothing tests how far the two crystals would react in time, or whether this interface could be grown. Other faces, endings or oxygen contents can give very different values."], "caution": "Some of these results are doubtful; see the notes after them.", "substrate": {"formula": "Mg2Sn", "space_group": "Fm-3m", "lattice_lengths_A": [6.737, 6.737, 6.737], "face": "(111)", "cells_in_the_ending": 1, "outer_planes_before_relaxing": "Mg, Sn at 1.0 Å, Mg at 1.9 Å", "on_the_relaxed_bare_face": "each element's outermost atom lies at a depth of 0.0 Å for Mg and 0.6 Å for Sn", "hse06_gap_eV": 0.04, "r2scan_rvv10_gap_without_spin_orbit_coupling_eV": 0.2, "spin_orbit_coupling_included": true, "bare_ionisation_energy_eV": 3.21, "bare_electron_affinity_eV": 3.17}, "film": {"formula": "TaO2", "space_group": "P4_2/mnm", "lattice_lengths_A": [4.948, 4.948, 2.853], "face": "(100)", "cells_in_the_ending": 1, "outer_planes_before_relaxing": "O, Ta at 1.1 Å, O at 2.1 Å, O at 2.5 Å", "on_the_relaxed_bare_face": "each element's outermost atom lies at a depth of 0.0 Å for O and 1.2 Å for Ta", "note": "The lattice lengths are the unstrained crystal's, and the bare levels the strained film's.", "bare_work_function_eV": 5.29}, "fit": "3 cells of TaO₂(100) on 2 of Mg₂Sn(111), with [010] along [10-1], in 39.3 Å² and 81 atoms; the film is strained by −3.6% and −3.7% in the plane and +4.2% along its normal", "values": {"electron_barrier_eV": 0.39, "hole_barrier_eV": -0.35, "work_of_separation_J_per_m2": 0.95, "shortest_distance_across_A": 1.96, "interface_dipole_eV": 1.73}, "standard_errors": {"electron_barrier_eV": 0.35, "hole_barrier_eV": 0.35, "interface_dipole_eV": 0.35}, "definitions": {"electron_barrier_eV": "The substrate's conduction edge less the Fermi level.", "hole_barrier_eV": "The Fermi level less the substrate's valence edge.", "work_of_separation_J_per_m2": "The energy to part the interface into two relaxed slabs, with the film still strained.", "shortest_distance_across_A": "The shortest distance between an atom of the substrate and one of the film.", "interface_dipole_eV": "How far joining raises the film's levels against the substrate's, from where a common vacuum level puts them.", "standard_errors": "Rough allowances for tied endings, a field in a slab, charge in r²SCAN's bands or a semimetal's gap on the k-mesh. They aren't statistical, and leave out the method's own error."}, "search": ["the learned potential PET-MAD, with D3's dispersion, relaxed 32 placings, and has a work of separation of 0.94 J/m² for this one", "Mg₂Sn ends, before relaxing and in one cell of its face, in Mg, Sn at 1.0 Å, Mg at 1.9 Å", "TaO₂ ends, before relaxing and in one cell of its face, in O, Ta at 1.1 Å, O at 2.1 Å, O at 2.5 Å"], "other_endings": [], "bonding": "shortest distance across 1.96 Å (O–Mg, the film's atom first); contacts within 1.17 times their covalent radii and 0.7 Å of both atoms' shortest: O–Mg 7.6 per nm² at 1.96–2.08 Å", "structure": {"cell_A": [[4.764, 0.0, 0.0], [0.0, 8.252, 0.0], [0.0, 0.0, 50.4]], "symbols": "Mg Sn Mg Mg Sn Mg Mg Sn Mg Mg Sn Mg Mg Sn Mg Mg Sn Mg Mg Sn Mg Mg Sn Mg Mg Sn Mg Mg Sn Mg Mg Sn Mg Mg Sn Mg O Ta O O Ta O O Ta O O Ta O O Ta O O Ta O O Ta O O Ta O O Ta O O Ta O O Ta O O Ta O O Ta O O Ta O O Ta O", "substrate_atoms": 36, "positions_from_the_learned_potential_A": [[0.0, 8.25, 7.3], [2.38, 1.37, 7.95], [0.0, 2.75, 9.03], [2.39, 1.37, 10.92], [0.0, 2.75, 11.92], [0.0, 0.0, 12.9], [0.0, 2.75, 14.84], [0.0, 0.0, 15.81], [2.38, 1.38, 16.79], [0.0, 0.0, 18.73], [2.38, 1.38, 19.7], [0.0, 2.75, 20.68], [2.38, 1.38, 22.62], [0.0, 2.75, 23.59], [0.04, 0.0, 24.67], [4.67, 2.7, 26.57], [0.2, 0.01, 27.58], [2.79, 1.35, 28.95], [2.38, 4.13, 7.3], [4.76, 5.5, 7.95], [2.38, 6.87, 9.03], [0.0, 5.5, 10.92], [2.38, 6.88, 11.92], [2.38, 4.13, 12.9], [2.38, 6.88, 14.84], [2.38, 4.13, 15.81], [4.76, 5.5, 16.79], [2.38, 4.13, 18.73], [0.0, 5.5, 19.7], [2.38, 6.88, 20.68], [0.0, 5.5, 22.62], [2.38, 6.88, 23.59], [2.35, 4.13, 24.63], [2.47, 6.88, 26.6], [2.23, 4.06, 27.47], [4.58, 5.46, 28.45], [4.38, 5.46, 43.1], [3.91, 4.08, 41.82], [2.56, 5.46, 41.19], [0.35, 4.08, 40.36], [1.6, 5.45, 39.39], [2.81, 4.08, 38.45], [0.39, 5.46, 37.85], [3.99, 4.08, 36.83], [2.81, 5.46, 35.84], [0.4, 4.09, 35.21], [1.63, 5.46, 34.27], [2.87, 4.08, 33.25], [0.63, 5.46, 32.48], [4.08, 4.08, 31.79], [3.9, 5.46, 30.34], [4.38, 8.21, 43.1], [3.91, 6.83, 41.82], [2.56, 8.21, 41.19], [0.35, 6.83, 40.36], [1.6, 8.2, 39.39], [2.81, 6.83, 38.45], [0.39, 8.21, 37.85], [3.99, 6.83, 36.83], [2.8, 8.21, 35.85], [0.4, 6.82, 35.22], [1.61, 8.18, 34.3], [2.87, 6.84, 33.27], [0.62, 8.2, 32.5], [4.05, 6.84, 31.79], [3.29, 0.04, 30.59], [4.38, 2.71, 43.1], [3.91, 1.33, 41.82], [2.56, 2.71, 41.19], [0.35, 1.33, 40.36], [1.6, 2.7, 39.39], [2.81, 1.33, 38.45], [0.39, 2.71, 37.85], [3.99, 1.33, 36.83], [2.8, 2.71, 35.85], [0.42, 1.33, 35.22], [1.61, 2.74, 34.3], [2.86, 1.34, 33.41], [0.63, 2.71, 32.49], [4.01, 1.32, 31.93], [3.49, 2.63, 30.52]], "relaxed_positions_A": [[0.0, 8.25, 7.3], [2.38, 1.37, 7.95], [0.0, 2.75, 9.03], [2.39, 1.37, 10.92], [0.0, 2.75, 11.92], [0.0, 0.0, 12.9], [0.0, 2.75, 14.84], [0.0, 0.0, 15.81], [2.38, 1.38, 16.79], [0.0, 0.0, 18.73], [2.38, 1.38, 19.7], [0.0, 2.75, 20.68], [2.38, 1.38, 22.62], [0.0, 2.75, 23.59], [0.03, 0.0, 24.67], [4.7, 2.68, 26.54], [0.18, 0.04, 27.61], [2.7, 1.31, 29.04], [2.38, 4.13, 7.3], [4.76, 5.5, 7.95], [2.38, 6.87, 9.03], [0.0, 5.5, 10.92], [2.38, 6.88, 11.92], [2.38, 4.13, 12.9], [2.38, 6.88, 14.84], [2.38, 4.13, 15.81], [4.76, 5.5, 16.79], [2.38, 4.13, 18.73], [0.0, 5.5, 19.7], [2.38, 6.88, 20.68], [0.0, 5.5, 22.62], [2.38, 6.88, 23.59], [2.36, 4.12, 24.62], [2.47, 6.88, 26.58], [2.32, 4.04, 27.49], [4.73, 5.47, 28.33], [4.35, 5.46, 43.07], [3.88, 4.08, 41.79], [2.53, 5.46, 41.16], [0.32, 4.08, 40.33], [1.56, 5.45, 39.36], [2.77, 4.08, 38.42], [0.36, 5.46, 37.81], [3.96, 4.08, 36.8], [2.8, 5.46, 35.85], [0.37, 4.11, 35.2], [1.62, 5.45, 34.19], [2.81, 4.05, 33.14], [0.51, 5.45, 32.48], [4.03, 4.12, 31.64], [4.13, 5.48, 30.19], [4.35, 8.21, 43.07], [3.88, 6.83, 41.79], [2.53, 8.21, 41.16], [0.32, 6.83, 40.33], [1.56, 8.21, 39.36], [2.77, 6.83, 38.42], [0.36, 8.21, 37.81], [3.96, 6.83, 36.8], [2.81, 8.22, 35.81], [0.37, 6.8, 35.21], [1.57, 8.04, 34.28], [2.85, 6.86, 33.22], [0.5, 8.2, 32.56], [3.99, 6.86, 31.65], [2.95, 0.04, 30.65], [4.35, 2.71, 43.07], [3.88, 1.33, 41.79], [2.53, 2.71, 41.16], [0.32, 1.33, 40.33], [1.56, 2.7, 39.36], [2.77, 1.33, 38.42], [0.36, 2.71, 37.81], [3.96, 1.33, 36.8], [2.81, 2.7, 35.8], [0.48, 1.33, 35.17], [1.55, 2.86, 34.25], [2.66, 1.33, 33.39], [0.46, 2.72, 32.51], [3.86, 1.26, 31.96], [3.42, 2.59, 30.51]], "largest_force_eV_per_A": 0.048}, "notes_on_the_results": {"warnings": ["r²SCAN all but closes Mg₂Sn's gap, so its edges are less sure.", "The Fermi level has reached r²SCAN's own valence band, whose carriers hold it back, so the barriers are less sure. The edges are read just behind the relaxed atoms.", "A negative barrier's size isn't reliable, since the edges were corrected after the charge had settled, and the k-mesh misses the band's extremum. It means that there is little or no barrier, and that the other is about the gap.", "The joined cell has rearranged, moving an atom of O in TaO₂ by 1.4 Å, and another search could end elsewhere."]}, "run_times": ["structure search with the learned potential PET-MAD and D3 (81 atoms): 124 s on 16 vCPUs (AMD EPYC).", "r²SCAN+rVV10 potentials and edges of a bulk crystal in our DFT code (3 atoms): 4 s on 16 vCPUs (AMD EPYC).", "HSE06 band edges of a bulk crystal in our DFT code (3 atoms): 6 s on 16 vCPUs (AMD EPYC).", "r²SCAN+rVV10 relaxation of a slab in our DFT code, 3 runs (36 to 81 atoms): 25 to 486 s each on 16 vCPUs (AMD EPYC, Intel Xeon).", "r²SCAN+rVV10 single point of a slab in our DFT code, 3 runs (36 to 81 atoms): 33 to 137 s each on 16 vCPUs (AMD EPYC)."]}